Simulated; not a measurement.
{"series": "Core-level shifts of the host's atoms around a guest on a site of O next to Li on a site of Ga in β-Ga₂O₃", "what_changes": "the guest and the charge, and with them at times the shape or the kind of site", "about": "These values are gathered from the members' own records, and the series may have further members that aren't given here. A pair of members is compared in the methods that have both. The methods disagree on it if two put it in opposite orders, each by more than any stated margin, and it's otherwise too close to tell if one is within that margin. Signs are counted likewise. A percentage is null where the mean size is within the margin. Agreement between methods doesn't show that they're right.", "quantities": [{"quantity": "the O 1s shift of any O that is bonded to H, or else of the defect's own O, or else of the one whose bonds it changes most, or if our count of bonds finds none, of the one within 5.5 Å that has the largest initial-state shift, against its own site in the perfect crystal (or, if it's on none, the mean of the sites), in eV", "methods_and_checks": ["Each is a ΔSCF shift in VASP, with a whole core hole, on r²SCAN's structure in a cell of 170 sites, and is positive for a higher binding energy. A small v is a vacancy. This method missed its lab check: r²SCAN's shifts of hosts' atoms were a mean 56% off those measured for the same bonds at surfaces, at interfaces and in films, mostly too large at charged defects and too small at neutral ones, and its shifts of guests were 89% off. That of Si–H in silicon had the wrong sign, and no metal's line was checked."], "members": [{"member": "C_O–Li_Ga(+2)", "note": "The O is part of the defect itself, on no site of O's own or sharing one, and has 1 C at 1.30 Å, 1 Ga at 2.01 Å and 1 Li at 2.25 Å. The empty site of O is of kind 3 of 3, which has 3 Ga at 1.84 to 1.94 Å in the perfect crystal. The empty site of O is of kind 1 of 3, which has 4 Ga at 1.87 to 2.07 Å in the perfect crystal. The site of Ga that holds Li is of kind 2 of 2, which has 6 O at 1.94 to 2.08 Å in the perfect crystal.", "r²SCAN": 2.34, "HSE06": 2.38, "PBEsol": 2.2}, {"member": "Cl_O–Li_Ga(-1)", "note": "The O is on or near a site of its own, 1.8 Å from the nearest part of the defect, and has 2 Ga at 1.78 to 1.83 Å and 1 Li at 1.81 Å. The site of Ga that holds Li is of kind 1 of 2, which has 4 O at 1.84 to 1.87 Å in the perfect crystal. The site of O that holds Cl is of kind 3 of 3, which has 3 Ga at 1.84 to 1.94 Å in the perfect crystal.", "r²SCAN": -1.68, "HSE06": -1.72, "PBEsol": -1.62}, {"member": "F_O–Li_Ga(-1)", "note": "The O is on or near a site of its own, 1.8 Å from the nearest part of the defect, and has 2 Ga at 1.78 to 1.84 Å and 1 Li at 1.84 Å. The site of O that holds F is of kind 3 of 3, which has 3 Ga at 1.84 to 1.94 Å in the perfect crystal. The site of Ga that holds Li is of kind 1 of 2, which has 4 O at 1.84 to 1.87 Å in the perfect crystal.", "r²SCAN": -1.67, "HSE06": -1.72, "PBEsol": -1.62}], "agreement": {"margin": 0.1, "all methods": {"on_each_member's_sign": {"agree": 3, "disagree": 0}, "on_each_pair's_order": {"agree": 2, "disagree": 0, "too_close_to_tell": 1}}, "HSE06 against r²SCAN": {"on_each_member's_sign": {"agree": 3, "disagree": 0}, "on_each_pair's_order": {"agree": 2, "disagree": 0, "too_close_to_tell": 1}, "mean_difference": -0.0167, "mean_absolute_difference_as_percent_of_the_mean_size": 2.3, "mean_absolute_difference_in_changes_between_members_as_percent_of_their_mean_size": 2.2}, "PBEsol against r²SCAN": {"on_each_member's_sign": {"agree": 3, "disagree": 0}, "on_each_pair's_order": {"agree": 2, "disagree": 0, "too_close_to_tell": 1}, "mean_difference": -0.01, "mean_absolute_difference_as_percent_of_the_mean_size": 4.4, "mean_absolute_difference_in_changes_between_members_as_percent_of_their_mean_size": 5.0}}}]}